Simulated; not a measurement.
{"series": "Ru clusters on Ti(0001)", "what_changes": "the number of atoms", "about": "These values are gathered from the members' own records, and the series may have further members that aren't given here. A pair of members is compared in the methods that have both. The methods disagree on it if two put it in opposite orders, each by more than any stated margin, and it's otherwise too close to tell if one is within that margin. Signs are counted likewise. A percentage is null where the mean size is within the margin. Agreement between methods doesn't show that they're right.", "quantities": [{"quantity": "binding of the last atom, against a lone adatom, in eV", "methods_and_checks": ["Slab DFT in our DFT code, on the lowest flat and heaped clusters that a search with learned potentials and DFT found. Each semilocal method relaxed those, and any hybrid's or VASP's values are single points. A positive binding is a gain. One that breaks or much stretches a bond of the slab counts as reacted, and is used only where no other was found, or where most clusters react. A cluster is heaped if an atom sits on top of others, or stands over 1.2 Å above one and clearly further from the slab, so an upright one counts. Any other is called flat, and can be tilted, puckered or even three-dimensional. Either may be a saddle. This method missed our own marks against measurements. In r²SCAN+rVV10, dimers' binding on metals had a median error of 47% (0.09 eV; always guessing the measured median gives 34%), too strong in 6 of 14, with the right sign in 10 of 11 changes over 0.1 eV. Lone atoms' binding, nearly all on metals, had a median error of 26% (0.53 eV; always guessing the measured median gives 15%), too strong in 21 of 26, with the right sign in 48 of 62 changes over 0.1 eV. Whether the flat cluster of six is the lower gave the observed wetting in 50 of 59 pairs, and wrongly said 'wets' in 9 and 'does not wet' in 0, while guessing that metals alone are wetted gets 50. No nitride, silica or passivated face was among these. The search can miss a form's lowest cluster, and the slab, its mesh or a sheet's cell can be too small. A search of twice the effort from another seed, on 25 random pairs whose surface mostly stays intact, ended over 0.1 eV lower for 8 of 129 structures and as much higher for 1 (by at most 1.2 eV, or 11% of that one's binding against free atoms). It found 6 forms that the first hadn't, and missed 3. With a denser mesh (and a metal one layer thicker) or a wider sheet, the binding per atom of 12 clusters of four against free atoms moved by at most 0.09 eV (2%). Heaped less flat moved by at most 0.11 eV (10% of its mean size), but for one case whose new search missed the lowest heap, by 2.0 eV."], "members": [{"member": "2 atoms", "note": "Its own record lists doubts.", "PBEsol": -0.15, "r²SCAN+rVV10": 0.21, "RPBE": -0.13}, {"member": "3 atoms", "note": "Its own record lists doubts.", "PBEsol": -0.06, "r²SCAN+rVV10": 0.21, "RPBE": -0.05}, {"member": "4 atoms", "note": "Its own record lists doubts.", "PBEsol": -0.06, "r²SCAN+rVV10": 0.28, "RPBE": -0.03}, {"member": "5 atoms", "note": "Its own record lists doubts.", "PBEsol": -0.08, "r²SCAN+rVV10": 0.23, "RPBE": -0.11}, {"member": "6 atoms", "note": "Its own record lists doubts.", "PBEsol": -0.02, "r²SCAN+rVV10": 0.4, "RPBE": -0.01}], "agreement": {"margin": 0.05, "all methods": {"on_each_member's_sign": {"agree": 0, "disagree": 4, "too_close_to_tell": 1}, "on_each_pair's_order": {"agree": 3, "disagree": 0, "too_close_to_tell": 7}}, "r²SCAN+rVV10 against PBEsol": {"on_each_member's_sign": {"agree": 0, "disagree": 4, "too_close_to_tell": 1}, "on_each_pair's_order": {"agree": 3, "disagree": 0, "too_close_to_tell": 7}, "mean_difference": 0.34, "mean_absolute_difference_as_percent_of_the_mean_size": 459.5, "mean_absolute_difference_in_changes_between_members_as_percent_of_their_mean_size": 125.0}, "RPBE against PBEsol": {"on_each_member's_sign": {"agree": 2, "disagree": 0, "too_close_to_tell": 3}, "on_each_pair's_order": {"agree": 4, "disagree": 0, "too_close_to_tell": 6}, "mean_difference": 0.008, "mean_absolute_difference_as_percent_of_the_mean_size": 27.0, "mean_absolute_difference_in_changes_between_members_as_percent_of_their_mean_size": 46.4}}}, {"quantity": "energy per atom over the bulk metal, in eV", "methods_and_checks": ["Slab DFT in our DFT code, on the lowest flat and heaped clusters that a search with learned potentials and DFT found. Each semilocal method relaxed those, and any hybrid's or VASP's values are single points. A positive binding is a gain. One that breaks or much stretches a bond of the slab counts as reacted, and is used only where no other was found, or where most clusters react. A cluster is heaped if an atom sits on top of others, or stands over 1.2 Å above one and clearly further from the slab, so an upright one counts. Any other is called flat, and can be tilted, puckered or even three-dimensional. Either may be a saddle. This method missed our own marks against measurements. In r²SCAN+rVV10, dimers' binding on metals had a median error of 47% (0.09 eV; always guessing the measured median gives 34%), too strong in 6 of 14, with the right sign in 10 of 11 changes over 0.1 eV. Lone atoms' binding, nearly all on metals, had a median error of 26% (0.53 eV; always guessing the measured median gives 15%), too strong in 21 of 26, with the right sign in 48 of 62 changes over 0.1 eV. Whether the flat cluster of six is the lower gave the observed wetting in 50 of 59 pairs, and wrongly said 'wets' in 9 and 'does not wet' in 0, while guessing that metals alone are wetted gets 50. No nitride, silica or passivated face was among these. The search can miss a form's lowest cluster, and the slab, its mesh or a sheet's cell can be too small. A search of twice the effort from another seed, on 25 random pairs whose surface mostly stays intact, ended over 0.1 eV lower for 8 of 129 structures and as much higher for 1 (by at most 1.2 eV, or 11% of that one's binding against free atoms). It found 6 forms that the first hadn't, and missed 3. With a denser mesh (and a metal one layer thicker) or a wider sheet, the binding per atom of 12 clusters of four against free atoms moved by at most 0.09 eV (2%). Heaped less flat moved by at most 0.11 eV (10% of its mean size), but for one case whose new search missed the lowest heap, by 2.0 eV."], "members": [{"member": "2 atoms", "note": "Its own record lists doubts.", "PBEsol": -0.12, "r²SCAN+rVV10": 0.11, "RPBE": -0.33}, {"member": "3 atoms", "note": "Its own record lists doubts.", "PBEsol": -0.12, "r²SCAN+rVV10": 0.07, "RPBE": -0.33}, {"member": "4 atoms", "note": "Its own record lists doubts.", "PBEsol": -0.13, "r²SCAN+rVV10": 0.04, "RPBE": -0.34}, {"member": "5 atoms", "note": "Its own record lists doubts.", "PBEsol": -0.12, "r²SCAN+rVV10": 0.03, "RPBE": -0.33}, {"member": "6 atoms", "note": "Its own record lists doubts.", "PBEsol": -0.13, "r²SCAN+rVV10": -0.01, "RPBE": -0.34}], "agreement": {"margin": 0.04, "all methods": {"on_each_member's_sign": {"agree": 0, "disagree": 2, "too_close_to_tell": 3}, "on_each_pair's_order": {"agree": 0, "disagree": 0, "too_close_to_tell": 10}}, "r²SCAN+rVV10 against PBEsol": {"on_each_member's_sign": {"agree": 0, "disagree": 2, "too_close_to_tell": 3}, "on_each_pair's_order": {"agree": 0, "disagree": 0, "too_close_to_tell": 10}, "mean_difference": 0.172, "mean_absolute_difference_as_percent_of_the_mean_size": 138.7, "mean_absolute_difference_in_changes_between_members_as_percent_of_their_mean_size": null}, "RPBE against PBEsol": {"on_each_member's_sign": {"agree": 5, "disagree": 0}, "on_each_pair's_order": {"agree": 0, "disagree": 0, "too_close_to_tell": 10}, "mean_difference": -0.21, "mean_absolute_difference_as_percent_of_the_mean_size": 169.4, "mean_absolute_difference_in_changes_between_members_as_percent_of_their_mean_size": null}}}]}